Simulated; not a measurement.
{"series": "Pairs of a vacancy of N with a defect on a site of N in β-Si3N4, at the charge +2", "what_changes": "the partner", "about": "These values are gathered from the members' own records, and the series may have further members that aren't given here. A pair of members is compared in the methods that have both. The methods disagree on it if two put it in opposite orders, each by more than any stated margin, and it's otherwise too close to tell if one is within that margin. Signs are counted likewise. A percentage is null where the mean size is within the margin. Agreement between methods doesn't show that they're right.", "quantities": [{"quantity": "the relaxation volume with the Fermi level tied to the conduction band's edge, in Å³", "methods_and_checks": ["Plane-wave PAW DFT, from supercells' stresses, with each method on its own lattice. Against measurements, and as a share of their mean size, HSE06 missed the volumes of 12 dopants in Si, Ge, GaAs and diamond by 20% on average, the pressure shifts of 16 levels in Si, Ge, GaAs and InP by 19%, and the traceless dipoles of 6 defects in Si and diamond by 26%, with every clear sign right. Most of those levels' shifts are largely the band's own. No other host was checked, and so no oxide or nitride."], "members": [{"member": "C on a site of N", "HSE06": 13.4, "DD-r²SCAN": 13.3, "r²SCAN": 13.6}, {"member": "O on a site of N", "note": "In the search this pair lay above its separated parts at every Fermi level, so it isn't bound, and would last only while they can't move.", "HSE06": 2.2, "DD-r²SCAN": 2.3, "r²SCAN": 2.6}], "agreement": {"margin": 0.7, "all methods": {"on_each_member's_sign": {"agree": 2, "disagree": 0}, "on_each_pair's_order": {"agree": 1, "disagree": 0}}, "DD-r²SCAN against HSE06": {"on_each_member's_sign": {"agree": 2, "disagree": 0}, "on_each_pair's_order": {"agree": 1, "disagree": 0}, "mean_difference": 0.0, "mean_absolute_difference_as_percent_of_the_mean_size": 1.3, "mean_absolute_difference_in_changes_between_members_as_percent_of_their_mean_size": 1.8}, "r²SCAN against HSE06": {"on_each_member's_sign": {"agree": 2, "disagree": 0}, "on_each_pair's_order": {"agree": 1, "disagree": 0}, "mean_difference": 0.3, "mean_absolute_difference_as_percent_of_the_mean_size": 3.8, "mean_absolute_difference_in_changes_between_members_as_percent_of_their_mean_size": 1.8}}}]}